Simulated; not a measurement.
{"formula": "Ca4BiO(PO4)3", "space_group": "P2_1/m", "property": "lattice thermal conductivity", "of": {"temperature_K": 300}, "method": {"name": "harmonic phonons by finite displacements in r²SCAN", "program": "Our DFT code for the forces and phonopy 4.13 for the interpolation, with our own scripts for the force constants and sums", "known_error": "In our tests of r²SCAN, 11 of 136 crystals with a measured structure had an imaginary mode, and in 7 crystals whose lowest mode was at 20i to 73i cm⁻¹, VASP's lay within 9 cm⁻¹ of it."}, "notes": ["Wavevectors q are in the reciprocal axes of the conventional cell.", "The vibrations are calculated without spin–orbit coupling, which can shift them with such heavy atoms.", "The remaining notes are on the crystal's structure and ground state.", "With spin–orbit coupling a gap in r²SCAN is usually too narrow, so it needn't be nearer the real one than the gap without."], "caution": "Some of these results are doubtful; see the notes after them.", "structure": {"cell": {"a": 9.425, "b": 6.919, "c": 9.451, "beta": 119.77}, "sites": [["Ca", "2e", 0.0004, 0.25, 0.2648], ["Ca", "2e", 0.7553, 0.25, 0.503], ["Ca", "4f", 0.3374, 0.5022, 0.1692], ["Bi", "2e", 0.2165, 0.25, 0.7171], ["P", "2e", 0.0293, 0.25, 0.9032], ["P", "2e", 0.3732, 0.25, 0.4671], ["P", "2e", 0.5987, 0.25, 0.1303], ["O", "2e", 0.122, 0.25, 0.0903], ["O", "2e", 0.4102, 0.25, 0.0406], ["O", "2e", 0.4642, 0.25, 0.3691], ["O", "2e", 0.4966, 0.25, 0.6507], ["O", "2e", 0.6673, 0.25, 0.0132], ["O", "2e", 0.8442, 0.25, 0.8318], ["O", "2e", 0.9963, 0.25, 0.5033], ["O", "4f", 0.0856, 0.0719, 0.843], ["O", "4f", 0.2616, 0.0706, 0.4164], ["O", "4f", 0.3426, 0.5718, 0.7563]], "relaxed_in": "r²SCAN", "starting_structure": "a guess, made by putting other elements into another crystal's structure, and relaxing or resizing it with learned potentials"}, "values": {"conductivity_W_per_m_K": null}, "ground_state": {"method": "r²SCAN", "program": "our DFT code", "energy_above_hull_meV_per_atom": 1, "magnetic_order": "none"}, "notes_on_the_results": {"notes": ["No conductivity was calculated, since the Boltzmann equation needs every phonon to be real.", "There are imaginary modes at 2 of the 8 wavevectors that were calculated. The lowest calculated mode is 38i cm⁻¹ at q = (1/2, 0, 0). It has 59% of its kinetic energy on O, 25% on Bi and 16% on Ca. O moves furthest. So the crystal would distort at 0 K, unless zero-point motion prevents it. Heat can make such a structure stable, which harmonic phonons can't show.", "The remaining notes are on the crystal's structure and ground state.", "The ground state's band edges weren't searched for again with spin–orbit coupling, so its gap with that may be too wide.", "Without spin–orbit coupling, a wide gap in r²SCAN of an oxide of Bi is typically within about 10% of the measured edge of absorption."]}, "run_times": {"this_property": ["Our DFT code, r²SCAN single point, 319 runs: from 11 s (42 atoms, 32 k-points) to 2.7 min (84 atoms, 16 k-points) on 16 vCPUs, summing to 4.5 h.", "Our DFT code, r²SCAN DFPT permittivity and Born charges with their ground state (42 atoms, 24 k-points, further k-points of its own for the field's response): 89 s on 16 vCPUs (Intel Xeon).", "phonopy, phonon spectrum and thermal properties from given force constants (42 atoms): 51 s on 4 vCPUs (Intel Xeon).", "phonopy, phonon density of states from given force constants (42 atoms): 13 s on 4 vCPUs (Intel Xeon).", "Together these used 72 vCPU-hours."]}}